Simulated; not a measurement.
{"series": "Covers on the 0.65 nm (0001) film of Os (hcp)", "what_changes": "the element on its upper face, at 7.7 atoms per nm²", "about": "These values are gathered from the members' own records, and the series may have further members that aren't given here. A pair of members is compared in the methods that have both. The methods disagree on it if two put it in opposite orders, each by more than any stated margin, and it's otherwise too close to tell if one is within that margin. Signs are counted likewise. A percentage is null where the mean size is within the margin. Agreement between methods doesn't show that they're right.", "quantities": [{"quantity": "the change in the ballistic conductance along [11-20], in % of the bare film's", "methods_and_checks": ["Plane-wave DFT in VASP, for perfect, free-standing cuts through the crystal, relaxed in r²SCAN, and scaled to each other method's lattice. The cover has one atom in every 2 repeats of the bare film, or 7.7 per nm². It's perfectly ordered, so it changes the bands but scatters nothing. Its atoms lie 2.7 Å apart, in rows that are 4.7 Å apart and run at 60° to [11-20] and 30° to [1-100]. PBEsol+SOC has spin–orbit coupling. Sizes are nominal. The ballistic conductance counts the open channels at 300 K, and isn't a resistivity. It hasn't been checked against measurements."], "members": [{"member": "Cl", "note": "Cl atoms this close in their rows probably repel one another, so they bind more weakly than in a sparser cover, and their overlap may be much of the change in conductance.", "r²SCAN": -25.0, "PBEsol": -24.0, "RPBE": -24.0, "PBEsol+SOC": -30.0}, {"member": "F", "r²SCAN": -31.0, "PBEsol": -31.0, "RPBE": -31.0, "PBEsol+SOC": -35.0}, {"member": "H", "r²SCAN": -18.0, "PBEsol": -17.0, "RPBE": -18.0, "PBEsol+SOC": -20.0}, {"member": "N", "r²SCAN": -24.0, "PBEsol": -24.0, "RPBE": -24.0, "PBEsol+SOC": -26.0}, {"member": "O", "r²SCAN": -39.0, "PBEsol": -37.0, "RPBE": -38.0, "PBEsol+SOC": -39.0}], "agreement": {"margin": 3.0, "all methods": {"on_each_member's_sign": {"agree": 5, "disagree": 0}, "on_each_pair's_order": {"agree": 9, "disagree": 0, "too_close_to_tell": 1}}, "PBEsol against r²SCAN": {"on_each_member's_sign": {"agree": 5, "disagree": 0}, "on_each_pair's_order": {"agree": 9, "disagree": 0, "too_close_to_tell": 1}, "mean_difference": 0.8, "mean_absolute_difference_as_percent_of_the_mean_size": 2.9, "mean_absolute_difference_in_changes_between_members_as_percent_of_their_mean_size": 10.2}, "RPBE against r²SCAN": {"on_each_member's_sign": {"agree": 5, "disagree": 0}, "on_each_pair's_order": {"agree": 9, "disagree": 0, "too_close_to_tell": 1}, "mean_difference": 0.4, "mean_absolute_difference_as_percent_of_the_mean_size": 1.5, "mean_absolute_difference_in_changes_between_members_as_percent_of_their_mean_size": 6.1}, "PBEsol+SOC against r²SCAN": {"on_each_member's_sign": {"agree": 5, "disagree": 0}, "on_each_pair's_order": {"agree": 9, "disagree": 0, "too_close_to_tell": 1}, "mean_difference": -2.6, "mean_absolute_difference_as_percent_of_the_mean_size": 9.5, "mean_absolute_difference_in_changes_between_members_as_percent_of_their_mean_size": 24.5}}}, {"quantity": "the change in the ballistic conductance along [1-100], in % of the bare film's", "methods_and_checks": ["Plane-wave DFT in VASP, for perfect, free-standing cuts through the crystal, relaxed in r²SCAN, and scaled to each other method's lattice. The cover has one atom in every 2 repeats of the bare film, or 7.7 per nm². It's perfectly ordered, so it changes the bands but scatters nothing. Its atoms lie 2.7 Å apart, in rows that are 4.7 Å apart and run at 60° to [11-20] and 30° to [1-100]. PBEsol+SOC has spin–orbit coupling. Sizes are nominal. The ballistic conductance counts the open channels at 300 K, and isn't a resistivity. It hasn't been checked against measurements."], "members": [{"member": "Cl", "note": "Cl atoms this close in their rows probably repel one another, so they bind more weakly than in a sparser cover, and their overlap may be much of the change in conductance.", "r²SCAN": -17.0, "PBEsol": -15.0, "RPBE": -16.0, "PBEsol+SOC": -20.0}, {"member": "F", "r²SCAN": -24.0, "PBEsol": -23.0, "RPBE": -23.0, "PBEsol+SOC": -25.0}, {"member": "H", "r²SCAN": -9.0, "PBEsol": -9.0, "RPBE": -9.0, "PBEsol+SOC": -11.0}, {"member": "N", "r²SCAN": -12.0, "PBEsol": -12.0, "RPBE": -12.0, "PBEsol+SOC": -15.0}, {"member": "O", "r²SCAN": -27.0, "PBEsol": -25.0, "RPBE": -26.0, "PBEsol+SOC": -27.0}], "agreement": {"margin": 3.0, "all methods": {"on_each_member's_sign": {"agree": 5, "disagree": 0}, "on_each_pair's_order": {"agree": 7, "disagree": 0, "too_close_to_tell": 3}}, "PBEsol against r²SCAN": {"on_each_member's_sign": {"agree": 5, "disagree": 0}, "on_each_pair's_order": {"agree": 7, "disagree": 0, "too_close_to_tell": 3}, "mean_difference": 1.0, "mean_absolute_difference_as_percent_of_the_mean_size": 5.6, "mean_absolute_difference_in_changes_between_members_as_percent_of_their_mean_size": 12.5}, "RPBE against r²SCAN": {"on_each_member's_sign": {"agree": 5, "disagree": 0}, "on_each_pair's_order": {"agree": 8, "disagree": 0, "too_close_to_tell": 2}, "mean_difference": 0.6, "mean_absolute_difference_as_percent_of_the_mean_size": 3.4, "mean_absolute_difference_in_changes_between_members_as_percent_of_their_mean_size": 6.2}, "PBEsol+SOC against r²SCAN": {"on_each_member's_sign": {"agree": 5, "disagree": 0}, "on_each_pair's_order": {"agree": 8, "disagree": 0, "too_close_to_tell": 2}, "mean_difference": -1.8, "mean_absolute_difference_as_percent_of_the_mean_size": 10.1, "mean_absolute_difference_in_changes_between_members_as_percent_of_their_mean_size": 16.7}}}]}